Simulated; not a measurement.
{"reaction": "Hf(CH3O)3Cp + Si(OH)(NH2)3 → Hf(OSi(NH2)3)(CH3O)2Cp + CH3OH", "site": "Si(OH)(NH2)3 stands for a silanol on nitride. The surface is silicon nitride.", "what": "Exchange. It breaks Hf–O and H–O, and makes Hf–O and H–O.", "abbreviations": {"Cp": "cyclopentadienyl, C5H5"}, "about": "In area-selective deposition, unwanted growth often starts at a few sites or flaws of the surface that should stay bare. This is one first reaction at such a site, of a precursor, a fragment of one, an inhibitor, a co-reactant or a by-product. The second reactant is a small molecule that stands for one site of a surface, and its other groups only cap the bonds that would go on into the solid. It's free in the gas, so it lacks the solid's stiffness, crowding and neighbouring sites, and a cap that bends round and binds can set a value or a trend. Each molecule is taken as a monomer, though some dimerise, as many of Al's do. The entropies and rates are those of two free molecules, so they don't give a chance of sticking to a surface. The reaction was listed by rule, so the same pair may react faster in another way, and its molecules may never have been made. A complex may be held by a cap, and needn't be the lowest. Formulas show which atoms were joined at the start, and no multiple bonds.", "method": {"program": "PySCF 2.15.1, in Gaussian basis sets with density fitting. Elements beyond Kr have scalar-relativistic core potentials, and lighter ones no relativity.", "search": "The learned potential OrbMol-v2 searched each molecule's shapes, conformers and spins. It sought the path from random guesses with the bonds half made, and by drawing the free molecules together, and followed each saddle down on both sides. Isomers of one complex are taken to interconvert freely.", "structures": "The lowest few forms of each molecule and the lowest path's saddles were relaxed in ωB97X-D3(BJ), in def2-TZVP with def2-SVP on C and H. So were that path's intermediates, and the reactants' complex and the deepest one where the potential binds them by over 34 kJ/mol, in one whole spin. That functional also gave the harmonic vibrations (by finite differences), the dipoles, the Mayer bond orders and the Hirshfeld charges, whose free atoms are spherical, spin-restricted Hartree–Fock ones.", "energies": "Single points on those structures in def2-TZVPD, with no counterpoise correction. ωB97M-V is the main method, and each molecule has the spin that is lowest in it. Open shells are unrestricted, and so is a singlet saddle, pair's complex or molecule with a partly filled d shell, where ωB97X-D3(BJ) finds that lower. Those states were tested for stability only in that functional, from which the others start. The d⁰ molecules of Cr, Ru and Os were tested too, unless a doubt says otherwise, but are taken as open shells only where all four functionals prefer that by 8 kJ/mol or more, since exact exchange favours it. Other singlet molecules are restricted and untested. r²SCAN has no exact exchange, and usually puts barriers too low. Spin–orbit coupling is left out, but for the levels of free O, OH and halogen atoms, which are from separate first-order PBE0 runs in our DFT code.", "thermal_terms": "Ideal gases at 1 bar, of rigid rotors with unscaled harmonic vibrations, each in one conformer. The entropy of modes under about 100 cm⁻¹ is damped by Grimme's formula. All the methods share these terms.", "rates": "Transition-state theory from the free reactants over each saddle, with Eckart's tunnelling. That is in series with their meeting, as hard spheres 5 Å across, and with the products' parting, by detailed balance with such a meeting (or for a single product, with its falling apart at kT/h). They're forward rates, in the limit of high pressure, with any complex in a steady state. An error of 10 kJ/mol changes one eightfold at 300 °C. The shared entropies' error can be tenfold too, and isn't in the spread.", "starts": "The second search also started from saddles that further searches had found on the potential, mostly by starting from the same molecule's at other sites."}, "known_errors": ["Against measurements on small molecules, ωB97M-V missed three of our five marks. Its reaction enthalpies are off by 7 kJ/mol on average (8%) in 27 cases with no transition metal, which passed, and by 20 (24%) in 14 with one, which missed. Its 16 rates of abstraction are off threefold on average, which passed. Its 12 other rates are off twentyfold, and their changes between like cases by 106%, which missed. The worst are its only two of transition metals: Ti(NMe2)4 with NH3 is ten million times too slow, for no known reason, and Fe(CO)4 with H2, which changes spin, 20,000 times too fast. Its 20 activation energies are off by 7 kJ/mol (42%), which missed. In that order CCSD(T), which lacks that Ti case, is off by 6%, 16%, elevenfold, eightfold and 21%. Four more cases have no calculated rate. Nearly all the rates are of silanes and germanes, and none is of Mo, W, Ru, Rh or Ir, nor of an exchange between centres, a silylation, an addition to an oxo or a transfer of O.", "In 47 random cases with a rate, most of them small, a separate search from other random starts gave one over ten times higher in 1 (2%), by 300,000 times, and over ten times lower in 2.", "DFT refines only the potential's lowest saddle for a stage, unless that fails. ", "No site's model was checked against a measurement on a surface. So a small difference between two sites may be chance."], "molecules": {"Hf(CH3O)3Cp": {"spin": "singlet", "reacting_bonds": ["Hf–O 1.94 Å, order 1.02"], "charges_e": ["Hf +0.73"], "dipole_D": 1.52, "symmetry_number": 1}, "Si(OH)(NH2)3": {"spin": "singlet", "reacting_bonds": ["H–O 0.96 Å, order 0.94"], "dipole_D": 1.44, "symmetry_number": 1}, "Hf(OSi(NH2)3)(CH3O)2Cp": {"spin": "singlet", "reacting_bonds": ["Hf–O 1.97 Å, order 0.95"], "charges_e": ["Hf +0.74"], "dipole_D": 1.48, "symmetry_number": 1}, "CH3OH": {"spin": "singlet", "reacting_bonds": ["H–O 0.96 Å, order 0.98"], "dipole_D": 1.78, "symmetry_number": 1}}, "reaction_enthalpy_at_298_K_kJ_mol": {"ωB97M-V": -22.5, "PW6B95-D3(BJ)": -22.2, "PBE0-D3(BJ)": -21.4, "r²SCAN-D4": -19.1, "range": "3.4 kJ/mol, 16% of their mean size", "signs": "agree"}, "of_which_zero_point_kJ_mol": 1.9, "reaction_entropy_at_298_K_J_mol_K": -32.3, "ωB97M-V_reaction_free_energy_at_1_bar_kJ_mol": {"100 °C": -10.3, "200 °C": -6.8, "300 °C": -3.2, "400 °C": 0.5}, "paths": [{"whole_spin": "singlet", "tries": 226, "path": "The lowest that one search found. A lower one may exist.", "another_search": "Those tries were in two searches, and the other's path is 0.2 powers of ten slower at 300 °C in ωB97M-V.", "stages": [{"saddle_between": "the reactants' complex and the products' complex, by descents on the potential, whose saddle is like this one", "imaginary_mode_cm-1": "724i", "enthalpy_over_the_free_reactants_at_298_K_kJ_mol": {"ωB97M-V": -35.5, "PW6B95-D3(BJ)": -27.9, "PBE0-D3(BJ)": -34.7, "r²SCAN-D4": -38.5, "range": "10.6 kJ/mol, 31% of their mean size", "signs": "agree"}, "of_which_zero_point_kJ_mol": -2.7, "entropy_at_298_K_J_mol_K": -215.2, "parting": ["Hf–O 2.18 Å, order 0.58", "H–O 1.15 Å, order 0.51"], "forming": ["Hf–O 2.20 Å, order 0.52", "H–O 1.27 Å, order 0.41"], "charge_on_the_first_reactants_atoms_e": 0.02, "structure_Å": "Hf 0.00 0.00 0.00; C 0.21 -2.80 1.64; H -0.29 -3.46 0.91; H 0.03 -3.21 2.65; H 1.29 -2.82 1.44; O -0.32 -1.49 1.55; C 2.36 1.34 -1.51; H 3.35 1.76 -1.22; H 2.54 0.38 -2.02; H 1.91 2.04 -2.24; O 1.55 1.18 -0.38; C 0.58 -2.51 -2.01; H -0.38 -2.51 -2.56; H 0.66 -3.47 -1.48; H 1.39 -2.47 -2.76; O 0.66 -1.44 -1.13; C -1.33 1.50 -1.50; H -0.77 2.13 -2.19; C -1.79 0.18 -1.76; H -1.65 -0.38 -2.68; C -2.44 -0.29 -0.59; H -2.87 -1.28 -0.45; C -2.38 0.74 0.39; H -2.75 0.67 1.41; C -1.69 1.84 -0.17; H -1.43 2.77 0.34; N 1.34 1.52 4.37; H 1.45 2.15 5.14; H 2.16 0.96 4.22; Si 0.38 1.97 3.02; N 0.86 3.15 1.89; H 1.11 4.09 2.17; H 1.38 2.83 1.08; N -1.07 2.55 3.72; H -1.49 2.11 4.52; H -1.72 3.10 3.19; O 0.30 0.62 2.09; H 0.04 -0.49 2.24"}], "lowest_complexes_found": [{"what": "the products' complex", "enthalpy_over_the_free_reactants_at_298_K_kJ_mol": {"ωB97M-V": -81.6, "PW6B95-D3(BJ)": -72.3, "PBE0-D3(BJ)": -74.8, "r²SCAN-D4": -80.0, "range": "9.3 kJ/mol, 12% of their mean size", "signs": "agree"}, "entropy_at_298_K_J_mol_K": -218.5, "parting": ["Hf–O 2.36 Å, order 0.30", "H–O 2.52 Å, order 0.00"], "forming": ["Hf–O 2.02 Å, order 0.82", "H–O 1.00 Å, order 0.84"], "charge_on_the_first_reactants_atoms_e": 0.05}]}], "rates": {"°C": [100, 200, 300, 400], "log10_rate_constant_cm3_per_molecule_and_s": {"ωB97M-V": [-12.7, -13.6, -14.2, -14.6], "PW6B95-D3(BJ)": [-13.8, -14.5, -14.9, -15.2], "PBE0-D3(BJ)": [-12.8, -13.7, -14.3, -14.6], "r²SCAN-D4": [-12.3, -13.3, -13.9, -14.3], "range": [1.5, 1.2, 1.0, 0.9]}, "ωB97M-V_log10_chance_per_collision": [-3.1, -4.1, -4.7, -5.1], "ωB97M-V_limited_at_300_°C_by": "a saddle", "ωB97M-V_tunnelling_factor_at_the_highest_saddle": [1.0, 1.0, 1.0, 1.0]}, "doubts": ["Some of these results are doubtful; see the notes after them."], "notes_on_the_results": {"doubts": ["Its highest saddle lies below the free reactants in electronic energy, where transition-state theory overstates the rate. No barrier was sought on the way into the complex before it."]}, "run_times": ["search over shapes, conformers and spins, with the learned potential OrbMol-v2, 2 runs (26 to 32 atoms): 138 to 192 s each on 16 vCPUs (AMD EPYC, Intel Xeon).", "ωB97X-D3(BJ) relaxations and vibrations, and single points in four functionals, in PySCF (26 atoms): 2,390 s on 16 vCPUs (AMD EPYC).", "search over shapes, conformers and spins, with the learned potential OrbMol-v2, 2 runs (6 to 12 atoms): 12 to 25 s each on 4 vCPUs (AMD EPYC, Intel Xeon).", "ωB97X-D3(BJ) relaxations and vibrations, and single points in four functionals, in PySCF (12 atoms): 212 s on 8 vCPUs (AMD EPYC).", "ωB97X-D3(BJ) relaxations and vibrations, and single points in four functionals, in PySCF (32 atoms): 4,897 s on 32 vCPUs (AMD EPYC).", "ωB97X-D3(BJ) relaxations and vibrations, and single points in four functionals, in PySCF (6 atoms): 31 s on 4 vCPUs (AMD EPYC).", "search for a reaction's path, with the learned potential OrbMol-v2, 2 runs (38 atoms): 1,707 to 1,887 s each on 16 vCPUs (Intel Xeon).", "ωB97X-D3(BJ) saddle search and vibrations, and single points in four functionals, in PySCF, 2 runs (38 atoms): 8,117 to 8,734 s each on 32 vCPUs (AMD EPYC, Intel Xeon).", "ωB97X-D3(BJ) relaxation of a complex, its vibrations, and single points in four functionals, in PySCF, 4 runs (38 atoms): 9,143 to 12,030 s each on 32 vCPUs (AMD EPYC, Intel Xeon)."]}